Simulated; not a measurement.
{"series": "Adsorption of NO on the Cl-ended (100) faces of Si and Ge", "what_changes": "the share of Ge", "about": "These values are gathered from the members' own records, and the series may have further members that aren't given here. A pair of members is compared in the methods that have both. The methods disagree on it if two put it in opposite orders, each by more than any stated margin, and it's otherwise too close to tell if one is within that margin. Signs are counted likewise. A percentage is null where the mean size is within the margin. Agreement between methods doesn't show that they're right.", "quantities": [{"quantity": "adsorption energy, in eV", "methods_and_checks": ["Plane-wave PAW DFT, with one adsorbate in a periodic slab's cell. A learned potential proposed the poses, r²SCAN+rVV10 relaxed the best, and the other functionals took its lowest structure, which they relaxed again on metals and left as it was elsewhere, so another form may be lower in them. Each value is for the lowest structure found in which the adsorbate stays whole, counted from the clean slab and the free adsorbate, and is negative for binding. A member that reacted in every start, or in effect in its lowest structure, is missing. Reactions weren't searched for and no barrier was calculated, so a member with no remark on a lower product may be only metastable too. Members can also differ in their cell, as each one's coverage shows, and unlike surfaces in their slab's thickness and in how fully they're ended."], "members": [{"member": "Si(100)-(2×1), with one Cl on each dimer atom", "note": "0.8 per nm²; no bond to the surface; the search also met a lower product of a reaction, at -1.46 eV in r²SCAN+rVV10; its class is unchecked against measurements; its own record has a doubt", "r²SCAN+rVV10": -0.11, "rev-vdW-DF2": -0.11, "RPBE-D3": -0.1, "HSE06-D3": -0.1}, {"member": "Si₀.₅Ge₀.₅(100)-(2×1), with one Cl on each dimer atom", "note": "0.8 per nm²; no bond to the surface; the search also met a lower product of a reaction, at -1.11 eV in r²SCAN+rVV10; its class is unchecked against measurements; its own record has a doubt", "r²SCAN+rVV10": -0.13, "rev-vdW-DF2": -0.13, "RPBE-D3": -0.07, "HSE06-D3": -0.08}, {"member": "Ge(100)-(2×1), with one Cl on each dimer atom", "note": "0.8 per nm²; no bond to the surface, reaching below the outermost atoms; the search also met a lower product of a reaction, at -0.60 eV in r²SCAN+rVV10; its class is unchecked against measurements", "r²SCAN+rVV10": -0.15, "rev-vdW-DF2": -0.12, "RPBE-D3": 0.02, "HSE06-D3": 0.0, "ωB97M-V": -0.07}], "agreement": {"margin": 0.05, "all methods": {"on_each_member's_sign": {"agree": 2, "disagree": 0, "too_close_to_tell": 1}, "on_each_pair's_order": {"agree": 0, "disagree": 0, "too_close_to_tell": 3}}, "rev-vdW-DF2 against r²SCAN+rVV10": {"on_each_member's_sign": {"agree": 3, "disagree": 0}, "on_each_pair's_order": {"agree": 0, "disagree": 0, "too_close_to_tell": 3}, "mean_difference": 0.01, "mean_absolute_difference_as_percent_of_the_mean_size": 7.7, "mean_absolute_difference_in_changes_between_members_as_percent_of_their_mean_size": null}, "RPBE-D3 against r²SCAN+rVV10": {"on_each_member's_sign": {"agree": 2, "disagree": 0, "too_close_to_tell": 1}, "on_each_pair's_order": {"agree": 0, "disagree": 0, "too_close_to_tell": 3}, "mean_difference": 0.08, "mean_absolute_difference_as_percent_of_the_mean_size": 61.5, "mean_absolute_difference_in_changes_between_members_as_percent_of_their_mean_size": null}, "HSE06-D3 against r²SCAN+rVV10": {"on_each_member's_sign": {"agree": 2, "disagree": 0, "too_close_to_tell": 1}, "on_each_pair's_order": {"agree": 0, "disagree": 0, "too_close_to_tell": 3}, "mean_difference": 0.07, "mean_absolute_difference_as_percent_of_the_mean_size": 53.8, "mean_absolute_difference_in_changes_between_members_as_percent_of_their_mean_size": null}}}]}